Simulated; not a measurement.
{"property": "local vibrational modes of a defect", "host": "wurtzite BeO", "formula": "BeO", "defect": "an interstitial H", "symbol": "H_i", "charge": "-1", "space_group_of_the_host": "P6_3mc", "series": ["Local modes of an interstitial atom in wurtzite BeO", "Local modes of H_i in wurtzite BeO, by charge", "Local modes of H_i(-1) across hosts"], "method": "Every value is calculated by DFT, and not measured, in the plane-wave PAW program VASP 6.6.1, and is in the meta-GGA r²SCAN unless it's under another method's name. The cell has 104 sites, on the lattice of r²SCAN in our DFT code, with one mean-value k-point, a cutoff of 500 eV and the PAW files Be, H_GW and O_GW_new. Its charge has a uniform background, and its forces no correction for that. Each run began with a rough one in PBEsol, from neutral atoms, whose mismatch in charge can set off a BRMIX warning there. The form and spin that it starts from were the lowest at this charge in HSE06, in a search of many sites, shapes and spins in our DFT code, on an earlier build, in which this charge is stable for some Fermi levels. That leaves out states whose carrier spreads into the host's bands. Such a search misses a lower form in about 4% of cases. r²SCAN relaxed that start, and moved the light atom (H#1) by ±0.02 Å along three axes. The other force constants began as the perfect supercell's in r²SCAN, with guessed springs for new bonds. Those that a local mode needs were then calculated, by further moves along it, until at least 95% of it lay along calculated moves. That analysis is by our own code. To compare methods, the screened hybrid HSE06 and the GGAs PBEsol and RPBE were each set to relax the defect in that cell, and to move it there along the highest of those modes, up to three (only the highest of a degenerate set), allowing for a small change in their shape. All keep that one lattice. Each method's own would change its values. There is no dispersion term, spin–orbit coupling, temperature or zero-point expansion of the lattice.", "lab_check": "For modes of H, r²SCAN passed a check against 43 measured lines, mostly stretches, in Si, Ge, III–V and II–VI compounds and oxides. Taking the anharmonic fundamental where one is given, it was 3.3% off on average and 12% at worst, and its changes between defects in one host were 15% off, with the right sign in all 61 that were over 3%. Ten of those stretches have only a harmonic value, which was 5% too high on average. With the same anharmonic shifts, HSE06 was about 4% off (mostly too high), PBEsol 6% (mostly too low) and RPBE 3%. Over both H and heavier atoms, 45 isotope shifts were 4.6% off. Most of the measured lines were read in abstracts, reviews and tables, and no mode in a gap of the host's bands was among them.", "known_error": "In 95 defects in oxides, nitrides and other crystals with wide gaps, a cell of about twice this size changed local modes by 0.5% on average and 2.6% at most, but for one that relaxed otherwise. A 2×2×2 k-mesh changed those of about 120 defects by 0.2% on average and 3% at most. Harder PAW files at 950 eV changed 115 defects' modes by 0.5% on average and 7% at most. Moving every atom changed three defects' by at most 0.2%. A mode near a band's edge can count as local in one cell and not in another, and one can be missed if it's weakly localised, above all in a gap, or if it lies mostly on a displaced neighbour. Under 1,000 cm⁻¹ HSE06's values, which come from its forces, are now and then rough. ", "definitions": "A local mode here lies outside the perfect crystal's phonon bands (over 1% above their top, or in a gap and 2.5% clear of them), and has at least 30% of its kinetic energy on the light atoms and their neighbours. The defect's other atoms may have modes of their own, which are given apart, and only where they were calculated and lie over 2% above the bands. The point group is that of the atoms within about 3 Å of the defect, to 0.05 Å. Modes that it makes degenerate are given as one, at their mean, since the cell's shape and its k-points can split them, and can lower the point group too. Wavenumbers are harmonic unless they're called anharmonic, and are for each element's commonest isotope. Whether a mode shows in infrared absorption or Raman scattering isn't calculated. A light atom's force constants and own wavenumbers are with every other atom held, along its three principal axes, and aren't lines of a spectrum. Its quartiles are those of the wavenumbers among which its kinetic energy along that axis is shared once all atoms move. Inside the host's bands these are rough, since they rest mostly on the perfect crystal's force constants, and are no sharp lines. A small v is a vacancy.", "structure_in_r²SCAN": {"shape": "One H lies between the sites, with 3 Be at 1.43 Å.", "point_group": "C3v", "atoms_Å": {"H#1": "0.000 0.000 0.000", "Be#2": "1.168 0.673 -0.471", "Be#3": "-0.001 -1.349 -0.471", "Be#4": "-1.168 0.675 -0.471"}, "largest_force_left_eV/Å": 0.004}, "electrons_in_r²SCAN": {"net_spin_μB": 0, "least_gap_within_one_spin_at_the_k_point_eV": 6.57, "energies_of_other_net_spins_above_it_unrelaxed_eV": {"2 μB": 7.2}}, "top_of_the_host's_phonon_bands_in_r²SCAN": "1090 cm⁻¹, from the force constants of a perfect cell of 224 sites. Those lack the long-range field of the longest longitudinal optical waves, which may lie higher, or in a gap. Without that field a gap among the optical bands can also close, and a mode in it then isn't listed.", "local_modes": [{"r²SCAN_wavenumber_cm⁻¹": 2070, "degeneracy": 2, "split_in_this_cell_into_cm⁻¹": [2072, 2068], "lies": "90% above the host's phonon bands", "shares_of_its_kinetic_energy": {"H#1": 0.97}, "isotopes_in_r²SCAN": [{"change": "D in place of H at H#1", "wavenumber_cm⁻¹": 1489, "shift_cm⁻¹": -580.6, "ratio_of_H's_to_D's": 1.39}], "by_method_cm⁻¹": {"r²SCAN": 2072, "HSE06": 2064, "PBEsol": 2006, "RPBE": 2036}, "methods'_range_as_%_of_their_mean": 3.2}, {"r²SCAN_wavenumber_cm⁻¹": 1686, "degeneracy": 1, "lies": "55% above the host's phonon bands", "shares_of_its_kinetic_energy": {"H#1": 0.95}, "moves_for_a_longest_of_1": {"H#1": "0.00 0.00 1.00"}, "changes_of_bonds_with_those_moves": {"H#1–Be#2": 0.35, "H#1–Be#4": 0.35, "H#1–Be#3": 0.36}, "direction_of_H#1's_move": "0° from the c axis", "isotopes_in_r²SCAN": [{"change": "D in place of H at H#1", "wavenumber_cm⁻¹": 1230, "shift_cm⁻¹": -456.3, "ratio_of_H's_to_D's": 1.371}], "by_method_cm⁻¹": {"r²SCAN": 1686, "HSE06": 1675, "PBEsol": 1625, "RPBE": 1647}, "methods'_range_as_%_of_their_mean": 3.7}], "light_atoms_in_r²SCAN": [{"atom": "H#1", "neighbours_Å": {"Be#2": 1.428, "Be#4": 1.429, "Be#3": 1.429}, "principal_axes": [{"axis": "-0.86 -0.52 0.00", "force_constant_eV/Å²": 15.4, "own_wavenumber_cm⁻¹": 2042, "quartiles_cm⁻¹": [2070, 2070, 2070]}, {"axis": "-0.52 0.86 0.00", "force_constant_eV/Å²": 15.4, "own_wavenumber_cm⁻¹": 2037, "quartiles_cm⁻¹": [2070, 2070, 2070]}, {"axis": "0.00 0.00 1.00", "force_constant_eV/Å²": 10.1, "own_wavenumber_cm⁻¹": 1648, "quartiles_cm⁻¹": [1690, 1690, 1690]}], "harmonic_zero_point_energy_saved_by_D_meV": 103}], "bonds_by_method_Å": {"mean from H#1 to Be#2, Be#4 and Be#3": {"r²SCAN": 1.429, "HSE06": 1.431, "PBEsol": 1.443, "RPBE": 1.435}}, "host_crystal": {"primitive_cell_Å": ["2.6907 0.0000 0.0000", "-1.3454 2.3303 0.0000", "0.0000 0.0000 4.3706"], "supercell_matrices": {"104 sites": [[-1, -4, 0], [-3, 1, 0], [-1, -2, -2]]}}, "run_times": ["r²SCAN relaxation, force constants and local modes, in VASP, in the small cell (105 atoms): 1,636 s on 16 vCPUs (Intel Xeon).", "HSE06 relaxation and displacements, in VASP, in the small cell (105 atoms): 1,787 s on 16 vCPUs (AMD EPYC).", "PBEsol relaxation and displacements, in VASP, in the small cell (105 atoms): 230 s on 16 vCPUs (Intel Xeon).", "RPBE relaxation and displacements, in VASP, in the small cell (105 atoms): 216 s on 16 vCPUs (AMD EPYC).", "r²SCAN single point at another spin, in VASP, in the small cell (105 atoms): 114 s on 16 vCPUs (AMD EPYC)."]}